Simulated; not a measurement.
{"formula": "InTa3S6", "space_group": "P6_3/mcm", "property": "Bader charges", "method": {"name": "r²SCAN, with Bader's analysis of the density", "program": "our DFT code", "known_error": "In our tests on over 100 crystals, our DFT code's and VASP's mean charges of an element differed by 0.01 e in the median, and by about 0.3 e at most, in perchlorates, where our DFT code's match a calculation with all the electrons."}, "notes": ["A Bader charge is not an oxidation state: in a salt it's usually smaller, and in an alloy it also counts how the atoms share the space.", "Our own script averages the atoms' charges, and gives any maximum of the density on a bond between two like atoms of a non-metal or metalloid to those atoms.", "Electrons between the atoms, as in an electride, count as an atom's unless the density has a maximum there.", "The values leave out spin–orbit coupling."], "structure": {"cell": {"a": 5.784, "c": 15.856}, "sites": [["In", "2b", 0, 0, 0], ["Ta", "2a", 0, 0, 0.25], ["Ta", "4c", "1/3", "2/3", 0.25], ["S", "12k", 0.3333, 0, 0.1522]], "relaxed_in": "r²SCAN", "starting_structure": "a guess, made by putting other elements into another crystal's structure, and relaxing or resizing it with learned potentials"}, "values": {"mean_charges_e": {"In": 0.81, "Ta": 1.79, "S": -1.03}, "mean_basin_volumes_Å3": {"In": 31.7, "Ta": 12.9, "S": 24.9}}, "ground_state": {"method": "r²SCAN", "program": "our DFT code", "energy_above_hull_meV_per_atom": 0, "magnetic_order": "none"}, "notes_on_the_results": {"notes": ["The basins leave out 4% of the cell, where the density is under 0.001 electrons per bohr³."]}, "run_times": {"this_property": ["Our DFT code, r²SCAN single point with Bader charges (20 atoms, 324 k-points): 18 s on 16 vCPUs (AMD EPYC)."]}}